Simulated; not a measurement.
{"material": "P-6m2 GaSe(0001) on I4/mmm Sr₃Ti₂O₇(001)", "family": "junctions of semiconductors and insulators", "design": {"substrate": "Sr3Ti2O7", "film": "GaSe", "fit": 1}, "method": "One abrupt interface between two stoichiometric slabs in vacuum, at 0 K, with the film strained to the substrate. Indices are on the axes of each space group's standard setting. Each crystal was relaxed beforehand in r²SCAN+rVV10 in VASP. The learned potential PET-MAD ranked its faces and endings, and with D3 chose the arrangement, and but for magnetic metals and some other magnets set the film's thinning and inner displacements and each slab's far face, which DFT holds as they are. r²SCAN+rVV10 in our DFT code (PAW, 480 eV, dipole correction) relaxed up to 6 Å on each side of the interface, and the same atoms of each slab alone, for up to three pairs of endings. The values are those of the pair with the highest work of separation less the cost of its two cuts, which is the potential's less what the bare slabs gain in DFT. Band edges are those of the unstrained bulk crystals in HSE06, plus any spin–orbit shift from r²SCAN in VASP, lined up by the atoms' potentials in each slab's middle, and followed to the interface along any field there.", "check_against_measurements": {"summary": "The valence offsets were compared with published measurements on 103 pairs, whatever face was measured, and the conduction offsets on 40, many of them derived from measured gaps. They were 0.91 and 0.93 eV off (root mean square). Half of the valence offsets were within 0.38 eV, but 19 missed by over 1 eV, and the worst by 3.9 eV. Sorted afterwards, those with a face that is said to be made neutral by a partly filled plane, or with a warning of a field, did no better than predicting no change, and those with a gap of over 6 eV were about 1.2 eV off. The work and the dipole are unchecked. About a fifth of the library was added after this comparison: most of its magnets, ordered alloys and semimetals, every crystal of over 24 atoms, and those with Pr, Nd or a noble gas.", "properties": {"valence offset": {"bar": "missed, with a mean error in a change of 0.92 eV, against a bar of 0.35 and 1.76 for predicting no change", "least_change_taken_as_resolved": "0.95 eV"}, "conduction offset": {"bar": "missed, with a mean error in a change of 0.70 eV, against a bar of 0.35 and 1.42 for predicting no change", "least_change_taken_as_resolved": "0.95 eV"}}}, "known_limit": "Our DFT code often warns that a k-mesh, which is shifted off Γ, lacks the crystal's symmetry. For 107 bulk crystals with that warning, the HSE06 gaps were within 0.1 eV of VASP's. Its effect on the slabs is untested.", "warnings": ["Nothing tests how far the two crystals would react in time, or whether this interface could be grown. Other faces, endings or oxygen contents can give very different values."], "substrate": {"formula": "Sr3Ti2O7", "space_group": "I4/mmm", "lattice_lengths_A": [3.896, 3.896, 20.329], "face": "(001)", "cells_in_the_ending": 1, "outer_planes_before_relaxing": "SrO, TiO₂ at 2.0 Å", "on_the_relaxed_bare_face": "each element's outermost atom lies at a depth of 0.0 Å for O, 0.2 Å for Sr and 1.9 Å for Ti", "hse06_gap_eV": 3.45, "r2scan_rvv10_gap_without_spin_orbit_coupling_eV": 2.35, "spin_orbit_coupling_included": true, "bare_ionisation_energy_eV": 4.76, "bare_electron_affinity_eV": 1.31}, "film": {"formula": "GaSe", "space_group": "P-6m2", "lattice_lengths_A": [3.76, 3.76, 16.028], "face": "(0001)", "cells_in_the_ending": 1, "outer_planes_before_relaxing": "Se, Ga at 1.2 Å", "on_the_relaxed_bare_face": "each element's outermost atom lies at a depth of 0.0 Å for Se and 1.1 Å for Ga", "note": "The lattice lengths are the unstrained crystal's, and the bare levels the strained film's.", "hse06_gap_eV": 1.78, "r2scan_rvv10_gap_without_spin_orbit_coupling_eV": 1.39, "spin_orbit_coupling_included": true, "bare_ionisation_energy_eV": 5.47, "bare_electron_affinity_eV": 3.69}, "fit": "6 cells of GaSe(0001) on 5 of Sr₃Ti₂O₇(001), with [1-210] along [010], in 75.9 Å² and 216 atoms; the film is strained by +3.6% and −0.3% in the plane and −1.0% along its normal", "values": {"valence_offset_eV": -0.33, "conduction_offset_eV": -2.0, "work_of_separation_J_per_m2": 0.32, "shortest_distance_across_A": 3.2, "interface_dipole_eV": 0.38, "alignment": "staggered (type II), with the lower conduction edge in GaSe and the higher valence edge in Sr₃Ti₂O₇"}, "standard_errors": {"valence_offset_eV": 0.01, "conduction_offset_eV": 0.01}, "definitions": {"valence_offset_eV": "The film's valence edge less the substrate's.", "conduction_offset_eV": "The film's conduction edge less the substrate's.", "work_of_separation_J_per_m2": "The energy to part the interface into two relaxed slabs, with the film still strained.", "shortest_distance_across_A": "The shortest distance between an atom of the substrate and one of the film.", "interface_dipole_eV": "How far joining raises the film's levels against the substrate's, from where a common vacuum level puts them.", "standard_errors": "Rough allowances for tied endings, a field in a slab, charge in r²SCAN's bands or a semimetal's gap on the k-mesh. They aren't statistical, and leave out the method's own error."}, "search": ["the learned potential PET-MAD, with D3's dispersion, relaxed 32 placings of 2 pairs of endings, and has a work of separation of 0.49 J/m² for this one", "Sr₃Ti₂O₇ ends, before relaxing and in one cell of its face, in SrO, TiO₂ at 2.0 Å", "GaSe ends, before relaxing and in one cell of its face, in Se, Ga at 1.2 Å"], "other_endings": ["in the same DFT with GaSe ending in another arrangement of the same planes, which ranks 0.00 J/m² behind: valence offset −0.32 eV, conduction offset −1.99 eV, dipole +0.38 eV and work of separation 0.32 J/m², with a bare ionisation energy of 5.46 eV for GaSe and Se–O nearest across (its joined cell's furthest atom, of Sr, moved 0.05 Å)", "another pair of endings ties with the first, in this ranking or in the potential's alone, so its values could have come first"], "bonding": "shortest distance across 3.20 Å (Se–O, the film's atom first); contacts within 1.17 times their covalent radii and 0.7 Å of both atoms' shortest: Se–Sr 6.6 per nm² at 3.39–3.62 Å", "structure": {"cell_A": [[3.896, 0.0, 0.0], [0.0, 19.48, 0.0], [0.0, 0.0, 64.0]], "symbols": "O Sr Ti O O Sr O O O Ti Sr O O Sr Ti O O Sr O O O Ti Sr O O Sr Ti O O Sr O O O Ti Sr O O Sr Ti O O Sr O O O Ti Sr O O Sr Ti O O Sr O O O Ti Sr O O Sr Ti O O Sr O O O Ti Sr O O Sr Ti O O Sr O O O Ti Sr O O Sr Ti O O Sr O O O Ti Sr O O Sr Ti O O Sr O O O Ti Sr O O Sr Ti O O Sr O O O Ti Sr O Se Ga Ga Se Se Ga Ga Se Se Ga Ga Se Se Ga Ga Se Se Ga Ga Se Se Ga Ga Se Se Ga Ga Se Se Ga Ga Se Se Ga Ga Se Se Ga Ga Se Se Ga Ga Se Se Ga Ga Se Se Ga Ga Se Se Ga Ga Se Se Ga Ga Se Se Ga Ga Se Se Ga Ga Se Se Ga Ga Se Se Ga Ga Se Se Ga Ga Se Se Ga Ga Se Se Ga Ga Se Se Ga Ga Se Se Ga Ga Se", "substrate_atoms": 120, "positions_from_the_learned_potential_A": [[3.89, 3.89, 7.21], [1.96, 1.95, 7.41], [0.01, 0.0, 9.12], [3.89, 1.95, 9.16], [1.95, 3.89, 9.16], [1.95, 1.95, 11.14], [3.89, 19.48, 11.13], [0.0, 1.95, 13.07], [1.95, 0.0, 13.07], [0.0, 0.0, 13.1], [1.95, 1.95, 14.86], [0.0, 0.0, 15.05], [1.95, 1.95, 17.34], [0.0, 0.0, 17.53], [1.95, 1.95, 19.3], [1.95, 3.9, 19.33], [3.9, 1.95, 19.33], [3.89, 19.48, 21.28], [1.93, 1.95, 21.25], [1.95, 19.48, 23.24], [3.88, 1.95, 23.23], [1.94, 1.95, 23.29], [3.89, 19.47, 25.03], [1.9, 1.95, 25.16], [3.89, 7.79, 7.21], [1.96, 5.85, 7.41], [0.01, 3.9, 9.12], [3.89, 5.84, 9.16], [1.95, 7.79, 9.16], [1.95, 5.85, 11.14], [3.89, 3.89, 11.13], [0.0, 5.84, 13.07], [1.95, 3.9, 13.07], [0.0, 3.9, 13.1], [1.95, 5.84, 14.86], [0.0, 3.9, 15.05], [1.95, 5.84, 17.34], [0.0, 3.9, 17.53], [1.95, 5.84, 19.3], [1.95, 7.79, 19.33], [3.9, 5.84, 19.33], [3.89, 3.89, 21.28], [1.96, 5.84, 21.25], [1.95, 3.9, 23.24], [0.02, 5.84, 23.22], [1.93, 5.85, 23.28], [3.89, 3.91, 25.03], [2.0, 5.87, 25.16], [3.89, 11.68, 7.21], [1.96, 9.74, 7.41], [0.01, 7.79, 9.12], [3.89, 9.74, 9.16], [1.95, 11.69, 9.16], [1.95, 9.74, 11.14], [3.89, 7.79, 11.13], [0.0, 9.74, 13.07], [1.95, 7.79, 13.07], [0.0, 7.79, 13.1], [1.95, 9.74, 14.86], [0.0, 7.79, 15.05], [1.95, 9.74, 17.34], [0.0, 7.79, 17.53], [1.95, 9.74, 19.3], [1.95, 11.69, 19.33], [3.9, 9.74, 19.33], [3.89, 7.79, 21.27], [1.95, 9.74, 21.25], [1.95, 7.8, 23.22], [3.89, 9.74, 23.22], [1.94, 9.74, 23.27], [3.87, 7.8, 25.02], [1.94, 9.76, 25.16], [3.89, 15.58, 7.21], [1.96, 13.64, 7.41], [0.01, 11.69, 9.12], [3.89, 13.63, 9.16], [1.95, 15.58, 9.16], [1.95, 13.64, 11.14], [3.89, 11.69, 11.13], [0.0, 13.64, 13.07], [1.95, 11.69, 13.07], [0.0, 11.69, 13.1], [1.95, 13.64, 14.86], [0.0, 11.69, 15.05], [1.95, 13.64, 17.34], [0.0, 11.69, 17.53], [1.95, 13.64, 19.3], [1.95, 15.58, 19.33], [3.9, 13.64, 19.33], [3.89, 11.69, 21.27], [1.94, 13.64, 21.25], [1.94, 11.69, 23.2], [3.89, 13.64, 23.22], [1.94, 13.63, 23.27], [0.0, 11.69, 25.01], [1.94, 13.62, 25.15], [3.89, 19.48, 7.21], [1.96, 17.54, 7.41], [0.01, 15.59, 9.12], [3.89, 17.53, 9.16], [1.95, 19.48, 9.16], [1.95, 17.53, 11.14], [3.89, 15.58, 11.13], [0.0, 17.53, 13.07], [1.95, 15.58, 13.07], [0.0, 15.58, 13.1], [1.95, 17.53, 14.86], [0.0, 15.58, 15.05], [1.95, 17.53, 17.34], [0.0, 15.58, 17.53], [1.95, 17.53, 19.3], [1.95, 19.48, 19.33], [3.9, 17.53, 19.33], [3.89, 15.59, 21.27], [1.96, 17.53, 21.25], [1.95, 15.58, 23.22], [0.01, 17.53, 23.23], [1.94, 17.53, 23.29], [3.88, 15.57, 25.02], [2.0, 17.51, 25.16], [0.87, 0.82, 56.79], [2.82, 1.88, 55.66], [2.82, 1.88, 53.21], [0.87, 0.82, 52.08], [2.82, 1.89, 48.84], [2.82, 19.18, 47.71], [2.82, 19.18, 45.28], [2.82, 1.89, 44.15], [0.87, 0.82, 40.91], [2.82, 1.88, 39.78], [2.82, 1.88, 37.35], [0.87, 0.82, 36.22], [2.82, 1.89, 32.98], [2.81, 19.18, 31.86], [2.82, 19.19, 29.43], [2.85, 1.89, 28.27], [2.82, 17.06, 56.79], [0.87, 18.12, 55.66], [0.87, 18.11, 53.21], [2.82, 17.06, 52.08], [0.87, 18.12, 48.84], [0.87, 15.94, 47.71], [0.87, 15.94, 45.28], [0.87, 18.12, 44.15], [2.82, 17.06, 40.91], [0.87, 18.11, 39.78], [0.87, 18.12, 37.35], [2.82, 17.06, 36.22], [0.87, 18.12, 32.98], [0.87, 15.94, 31.86], [0.87, 15.97, 29.41], [0.86, 18.16, 28.26], [0.87, 13.81, 56.79], [2.82, 14.87, 55.66], [2.82, 14.87, 53.21], [0.87, 13.81, 52.08], [2.82, 14.87, 48.84], [2.82, 12.69, 47.71], [2.82, 12.69, 45.28], [2.82, 14.88, 44.15], [0.87, 13.81, 40.91], [2.82, 14.87, 39.78], [2.82, 14.87, 37.35], [0.87, 13.81, 36.22], [2.82, 14.87, 32.98], [2.81, 12.69, 31.85], [2.82, 12.71, 29.4], [2.83, 14.9, 28.26], [2.82, 10.56, 56.79], [0.87, 11.62, 55.66], [0.87, 11.62, 53.21], [2.82, 10.56, 52.08], [0.87, 11.63, 48.84], [0.87, 9.44, 47.71], [0.87, 9.44, 45.28], [0.87, 11.63, 44.15], [2.82, 10.56, 40.91], [0.87, 11.62, 39.78], [0.87, 11.62, 37.35], [2.82, 10.56, 36.22], [0.87, 11.63, 32.98], [0.87, 9.44, 31.85], [0.87, 9.42, 29.39], [0.86, 11.63, 28.27], [0.87, 7.32, 56.79], [2.82, 8.38, 55.66], [2.82, 8.37, 53.21], [0.87, 7.32, 52.08], [2.82, 8.38, 48.84], [2.82, 6.2, 47.71], [2.82, 6.2, 45.28], [2.82, 8.38, 44.15], [0.87, 7.32, 40.91], [2.82, 8.37, 39.78], [2.82, 8.38, 37.35], [0.87, 7.32, 36.22], [2.82, 8.38, 32.98], [2.81, 6.19, 31.85], [2.82, 6.15, 29.4], [2.83, 8.35, 28.26], [2.82, 4.07, 56.79], [0.87, 5.13, 55.66], [0.87, 5.13, 53.21], [2.82, 4.07, 52.08], [0.87, 5.13, 48.84], [0.87, 2.95, 47.71], [0.87, 2.95, 45.28], [0.87, 5.14, 44.15], [2.82, 4.07, 40.91], [0.87, 5.13, 39.78], [0.87, 5.13, 37.35], [2.82, 4.07, 36.22], [0.87, 5.13, 32.98], [0.88, 2.94, 31.87], [0.88, 2.92, 29.43], [0.86, 5.1, 28.26]], "relaxed_positions_A": [[3.89, 3.89, 7.21], [1.96, 1.95, 7.41], [0.01, 0.0, 9.12], [3.89, 1.95, 9.16], [1.95, 3.89, 9.16], [1.95, 1.95, 11.14], [3.89, 19.48, 11.13], [0.0, 1.95, 13.07], [1.95, 0.0, 13.07], [0.0, 0.0, 13.1], [1.95, 1.95, 14.86], [0.0, 0.0, 15.05], [1.95, 1.95, 17.34], [0.0, 0.0, 17.53], [1.95, 1.95, 19.3], [1.95, 3.9, 19.33], [3.9, 1.95, 19.33], [3.89, 19.48, 21.26], [1.94, 1.95, 21.27], [1.95, 19.48, 23.24], [3.88, 1.95, 23.24], [1.94, 1.95, 23.27], [3.89, 19.48, 24.99], [1.91, 1.95, 25.19], [3.89, 7.79, 7.21], [1.96, 5.85, 7.41], [0.01, 3.9, 9.12], [3.89, 5.84, 9.16], [1.95, 7.79, 9.16], [1.95, 5.85, 11.14], [3.89, 3.89, 11.13], [0.0, 5.84, 13.07], [1.95, 3.9, 13.07], [0.0, 3.9, 13.1], [1.95, 5.84, 14.86], [0.0, 3.9, 15.05], [1.95, 5.84, 17.34], [0.0, 3.9, 17.53], [1.95, 5.84, 19.3], [1.95, 7.79, 19.33], [3.9, 5.84, 19.33], [3.89, 3.9, 21.26], [1.95, 5.84, 21.27], [1.95, 3.9, 23.24], [0.01, 5.84, 23.24], [1.95, 5.85, 23.27], [3.9, 3.9, 24.99], [1.98, 5.86, 25.19], [3.89, 11.68, 7.21], [1.96, 9.74, 7.41], [0.01, 7.79, 9.12], [3.89, 9.74, 9.16], [1.95, 11.69, 9.16], [1.95, 9.74, 11.14], [3.89, 7.79, 11.13], [0.0, 9.74, 13.07], [1.95, 7.79, 13.07], [0.0, 7.79, 13.1], [1.95, 9.74, 14.86], [0.0, 7.79, 15.05], [1.95, 9.74, 17.34], [0.0, 7.79, 17.53], [1.95, 9.74, 19.3], [1.95, 11.69, 19.33], [3.9, 9.74, 19.33], [3.9, 7.79, 21.26], [1.95, 9.74, 21.27], [1.95, 7.79, 23.23], [3.89, 9.74, 23.23], [1.94, 9.74, 23.27], [3.89, 7.79, 24.99], [1.94, 9.75, 25.18], [3.89, 15.58, 7.21], [1.96, 13.64, 7.41], [0.01, 11.69, 9.12], [3.89, 13.63, 9.16], [1.95, 15.58, 9.16], [1.95, 13.64, 11.14], [3.89, 11.69, 11.13], [0.0, 13.64, 13.07], [1.95, 11.69, 13.07], [0.0, 11.69, 13.1], [1.95, 13.64, 14.86], [0.0, 11.69, 15.05], [1.95, 13.64, 17.34], [0.0, 11.69, 17.53], [1.95, 13.64, 19.3], [1.95, 15.58, 19.33], [3.9, 13.64, 19.33], [3.89, 11.69, 21.26], [1.95, 13.64, 21.27], [1.95, 11.69, 23.22], [3.89, 13.64, 23.23], [1.94, 13.63, 23.27], [-0.0, 11.69, 24.98], [1.94, 13.62, 25.18], [3.89, 19.48, 7.21], [1.96, 17.54, 7.41], [0.01, 15.59, 9.12], [3.89, 17.53, 9.16], [1.95, 19.48, 9.16], [1.95, 17.53, 11.14], [3.89, 15.58, 11.13], [0.0, 17.53, 13.07], [1.95, 15.58, 13.07], [0.0, 15.58, 13.1], [1.95, 17.53, 14.86], [0.0, 15.58, 15.05], [1.95, 17.53, 17.34], [0.0, 15.58, 17.53], [1.95, 17.53, 19.3], [1.95, 19.48, 19.33], [3.9, 17.53, 19.33], [3.9, 15.58, 21.26], [1.96, 17.53, 21.27], [1.95, 15.58, 23.23], [0.01, 17.53, 23.24], [1.95, 17.53, 23.27], [3.89, 15.58, 24.99], [1.98, 17.52, 25.19], [0.88, 0.82, 56.75], [2.83, 1.88, 55.62], [2.82, 1.88, 53.18], [0.88, 0.82, 52.05], [2.83, 1.89, 48.81], [2.83, 19.18, 47.68], [2.83, 19.18, 45.24], [2.83, 1.89, 44.11], [0.88, 0.82, 40.88], [2.83, 1.88, 39.74], [2.82, 1.88, 37.31], [0.88, 0.82, 36.18], [2.83, 1.89, 32.94], [2.82, 19.18, 31.82], [2.83, 19.19, 29.39], [2.85, 1.89, 28.24], [2.83, 17.06, 56.75], [0.88, 18.12, 55.62], [0.88, 18.11, 53.18], [2.82, 17.06, 52.05], [0.88, 18.12, 48.81], [0.88, 15.94, 47.68], [0.88, 15.94, 45.24], [0.88, 18.12, 44.11], [2.82, 17.06, 40.88], [0.88, 18.11, 39.74], [0.88, 18.12, 37.31], [2.82, 17.06, 36.18], [0.88, 18.12, 32.94], [0.88, 15.94, 31.82], [0.87, 15.96, 29.38], [0.87, 18.14, 28.25], [0.88, 13.81, 56.75], [2.83, 14.87, 55.62], [2.82, 14.87, 53.18], [0.88, 13.81, 52.05], [2.83, 14.88, 48.81], [2.83, 12.69, 47.68], [2.83, 12.69, 45.24], [2.83, 14.88, 44.11], [0.88, 13.81, 40.88], [2.83, 14.87, 39.74], [2.82, 14.87, 37.31], [0.88, 13.81, 36.18], [2.83, 14.88, 32.94], [2.82, 12.69, 31.81], [2.84, 12.71, 29.37], [2.83, 14.89, 28.24], [2.83, 10.56, 56.75], [0.88, 11.62, 55.62], [0.88, 11.62, 53.18], [2.82, 10.56, 52.05], [0.88, 11.63, 48.81], [0.88, 9.44, 47.68], [0.88, 9.44, 45.24], [0.88, 11.63, 44.11], [2.82, 10.56, 40.88], [0.88, 11.62, 39.74], [0.88, 11.62, 37.31], [2.82, 10.56, 36.18], [0.88, 11.63, 32.94], [0.88, 9.44, 31.81], [0.87, 9.43, 29.37], [0.88, 11.63, 28.26], [0.88, 7.32, 56.75], [2.83, 8.38, 55.62], [2.82, 8.37, 53.18], [0.88, 7.32, 52.05], [2.83, 8.38, 48.81], [2.83, 6.2, 47.68], [2.83, 6.2, 45.24], [2.83, 8.38, 44.11], [0.88, 7.32, 40.88], [2.83, 8.37, 39.74], [2.82, 8.38, 37.31], [0.88, 7.32, 36.18], [2.83, 8.38, 32.94], [2.82, 6.19, 31.81], [2.83, 6.16, 29.37], [2.83, 8.36, 28.24], [2.83, 4.07, 56.75], [0.88, 5.13, 55.62], [0.88, 5.13, 53.18], [2.82, 4.07, 52.05], [0.88, 5.14, 48.81], [0.88, 2.95, 47.68], [0.88, 2.95, 45.24], [0.88, 5.14, 44.11], [2.82, 4.07, 40.88], [0.88, 5.13, 39.74], [0.88, 5.13, 37.31], [2.82, 4.07, 36.18], [0.88, 5.14, 32.94], [0.89, 2.94, 31.82], [0.88, 2.92, 29.39], [0.87, 5.11, 28.24]], "largest_force_eV_per_A": 0.041}, "run_times": ["structure search with the learned potential PET-MAD and D3 (216 atoms): 306 s on 16 vCPUs (Intel Xeon).", "r²SCAN+rVV10 potentials and edges of a bulk crystal in our DFT code, 2 runs (8 to 12 atoms): 5 to 9 s each on 16 vCPUs (AMD EPYC).", "HSE06 band edges of a bulk crystal in our DFT code, 2 runs (8 to 12 atoms): 9 to 14 s each on 16 vCPUs (AMD EPYC).", "r²SCAN+rVV10 relaxation of a slab in our DFT code, 5 runs (96 to 216 atoms): 107 to 3,029 s each on 16 vCPUs (AMD EPYC, Intel Xeon).", "r²SCAN+rVV10 single point of a slab in our DFT code, 2 runs (216 atoms): 606 to 766 s each on 60 vCPUs (Intel Xeon).", "r²SCAN+rVV10 single point of a slab in our DFT code, 3 runs (96 to 120 atoms): 55 to 180 s each on 16 vCPUs (AMD EPYC, Intel Xeon)."]}